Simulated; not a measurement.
{"formula": "LaY3O6", "space_group": "C2", "property": "surface energy and band edges", "of": {"face": "(1 1 0)", "terminations": ["LaO, with O at 0.10 Å and Y2O4 at 0.28 Å beneath it as cut", "O, with YO at 0.13 Å and Y2O2 at 0.36 Å beneath it as cut"]}, "method": {"name": "r²SCAN on a slab", "program": "dft"}, "notes": ["The cut breaks 9.7 Y–O (2.25 to 2.40 Å) and 4.8 La–O (2.36 to 2.43 Å) bonds per nm², for the two new faces together.", "The slab's two sides differ, so its energy and stress are their means, and any pair of numbers is in the order of the terminations.", "The slab is bare and stoichiometric. A learned potential (PET-OMat) chose its cut.", "The remaining notes are on the crystal's structure and ground state.", "The gap in r²SCAN is typically 20 to 30% too narrow, by our tests."], "caution": "Some of these results are doubtful; see the notes after them.", "structure": {"cell": {"a": 15.293, "b": 10.789, "c": 10.785, "beta": 134.85}, "sites": [["La", "2a", 0, 0, 0], ["La", "2a", 0, 0.4939, 0], ["La", "4c", 0.03, 0.7764, 0.2831], ["Y", "2b", 0, 0.0609, 0.5], ["Y", "2b", 0, 0.5543, 0.5], ["Y", "4c", 0.0344, 0.2758, 0.7812], ["Y", "4c", 0.2415, 0.2789, 0.7386], ["Y", "4c", 0.2485, 0.5261, 0.9667], ["Y", "4c", 0.2487, 0.0262, 0.5339], ["Y", "4c", 0.2497, 0.2742, 0.249], ["O", "4c", 0.1056, 0.4049, 0.7045], ["O", "4c", 0.114, 0.1517, 0.0087], ["O", "4c", 0.1152, 0.1755, 0.4747], ["O", "4c", 0.1156, 0.9096, 0.5266], ["O", "4c", 0.1232, 0.3699, 0.2684], ["O", "4c", 0.1227, 0.6482, 0.2189], ["O", "4c", 0.123, 0.6698, 0.7568], ["O", "4c", 0.1317, 0.8761, 0.993], ["O", "4c", 0.1519, 0.1361, 0.7811], ["O", "4c", 0.1534, 0.6302, 0.5256], ["O", "4c", 0.1565, 0.4112, 0.0219], ["O", "4c", 0.1591, 0.9171, 0.2917]], "relaxed_in": "r²SCAN", "starting_structure": "a guess, made by putting other elements into another crystal's structure, and relaxing or resizing it with learned potentials", "slab": {"atoms": 120, "thickness_A": 22.9, "surface_cell": {"a": 9.36, "b": 9.36, "gamma": 109.6}}}, "values": {"mean_surface_energy_J_per_m2": null, "ionisation_energy_eV": null, "electron_affinity_eV": null}, "ground_state": {"method": "r²SCAN", "program": "dft", "energy_above_hull_meV_per_atom": 22, "magnetic_order": "none"}, "notes_on_the_results": {"notes": ["As cut, the slab has an electric field inside, from a polar cut or from charge that passes between its sides, and it wasn't relaxed. Another termination of this face needn't have one. Such a field tilts a slab's levels, and makes its energy depend on its thickness. So its figures are unreliable, and none is given as a value."], "on_the_method": {"known_error": "None applies, since it gives no value."}}, "run_times": {"this_property": ["The learned potential PET-OMat, first guess at the structure, which DFT may not use (40 atoms): 14 s on 4 vCPUs (AMD EPYC).", "The learned potential PET-OMat, screening and relaxations of candidate slabs, 6 runs: from 52 s (at most 128 atoms, 1 face) to 12 min (at most 128 atoms, 12 faces) on 16 vCPUs (Intel Xeon), summing to 23 min.", "r²SCAN single point, 22 runs: from 18 s (40 atoms, 36 k-points) to 4.9 min (240 atoms, 4 k-points, cell with vacuum) on 16 vCPUs (AMD EPYC), summing to 32 min.", "r²SCAN relaxation in a fixed cell, 6 runs (4 k-points, cell with vacuum): from 39 s (80 atoms, 5 steps) to 95 s (120 atoms, 6 steps) on 16 vCPUs (AMD EPYC), summing to 6.7 min.", "r²SCAN single point with band energies, 3 runs (120 atoms, 9 k-points, bands at 14 k-points, cell with vacuum): 3.4 to 3.9 min each on 16 vCPUs (AMD EPYC), summing to 11 min.", "r²SCAN single point with band energies, 2 runs (40 atoms, bands at 1 k-point): 36 s (2×2×2 k-mesh) and 53 s (16 k-points) on 4 vCPUs (AMD EPYC).", "HSE06 single point with band energies (40 atoms, 2×2×2 k-mesh, bands at 1 k-point): 38 s on 16 vCPUs (AMD EPYC).", "HSE06 single point, 3 runs (80 atoms, 4 k-points, cell with vacuum): 41 to 60 min each on 32 vCPUs (AMD EPYC), summing to 2.5 h.", "Together these used 99 vCPU-hours.", "These runs were for 8 cuts of its faces together."]}}